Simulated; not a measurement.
{"material": "Fm-3m CdF₂(111) on Fm-3m Cs₂TeBr₆(111)", "family": "junctions of semiconductors and insulators", "design": {"substrate": "Cs2TeBr6", "film": "CdF2", "fit": 1}, "method": "One abrupt interface between two stoichiometric slabs in vacuum, at 0 K, with the film strained to the substrate. Indices are on the axes of each space group's standard setting. Each crystal was relaxed beforehand in r²SCAN+rVV10 in VASP. The learned potential PET-MAD ranked its faces and endings, and with D3 chose the arrangement, and but for magnetic metals and some other magnets set the film's thinning and inner displacements and each slab's far face, which DFT holds as they are. r²SCAN+rVV10 in our DFT code (PAW, 480 eV, dipole correction) relaxed up to 6 Å on each side of the interface, and the same atoms of each slab alone, for up to three pairs of endings. The values are those of the pair with the highest work of separation less the cost of its two cuts, which is the potential's less what the bare slabs gain in DFT. Band edges are those of the unstrained bulk crystals in HSE06, plus any spin–orbit shift from r²SCAN in VASP, lined up by the atoms' potentials in each slab's middle, and followed to the interface along any field there.", "check_against_measurements": {"summary": "The valence offsets were compared with published measurements on 103 pairs, whatever face was measured, and the conduction offsets on 40, many of them derived from measured gaps. They were 0.91 and 0.93 eV off (root mean square). Half of the valence offsets were within 0.38 eV, but 19 missed by over 1 eV, and the worst by 3.9 eV. Sorted afterwards, those with a face that is said to be made neutral by a partly filled plane, or with a warning of a field, did no better than predicting no change, and those with a gap of over 6 eV were about 1.2 eV off. The work and the dipole are unchecked. About a fifth of the library was added after this comparison: most of its magnets, ordered alloys and semimetals, every crystal of over 24 atoms, and those with Pr, Nd or a noble gas.", "properties": {"valence offset": {"bar": "missed, with a mean error in a change of 0.92 eV, against a bar of 0.35 and 1.76 for predicting no change", "least_change_taken_as_resolved": "0.95 eV"}, "conduction offset": {"bar": "missed, with a mean error in a change of 0.70 eV, against a bar of 0.35 and 1.42 for predicting no change", "least_change_taken_as_resolved": "0.95 eV"}}}, "known_limit": "Our DFT code often warns that a k-mesh, which is shifted off Γ, lacks the crystal's symmetry. For 107 bulk crystals with that warning, the HSE06 gaps were within 0.1 eV of VASP's. Its effect on the slabs is untested.", "warnings": ["Nothing tests how far the two crystals would react in time, or whether this interface could be grown. Other faces, endings or oxygen contents can give very different values."], "substrate": {"formula": "Cs2TeBr6", "space_group": "Fm-3m", "lattice_lengths_A": [10.878, 10.878, 10.878], "face": "(111)", "cells_in_the_ending": 1, "outer_planes_before_relaxing": "CsBr₃, Te at 1.6 Å", "on_the_relaxed_bare_face": "each element's outermost atom lies at a depth of 0.0 Å for Br, 0.2 Å for Cs and 1.5 Å for Te", "hse06_gap_eV": 2.44, "r2scan_rvv10_gap_without_spin_orbit_coupling_eV": 2.11, "spin_orbit_coupling_included": true, "bare_ionisation_energy_eV": 6.23, "bare_electron_affinity_eV": 3.8}, "film": {"formula": "CdF2", "space_group": "Fm-3m", "lattice_lengths_A": [5.378, 5.378, 5.378], "face": "(111)", "cells_in_the_ending": 1, "outer_planes_before_relaxing": "F, Cd at 0.8 Å, F at 1.6 Å", "on_the_relaxed_bare_face": "each element's outermost atom lies at a depth of 0.0 Å for F and 0.8 Å for Cd", "note": "The lattice lengths are the unstrained crystal's, and the bare levels the strained film's.", "hse06_gap_eV": 5.22, "r2scan_rvv10_gap_without_spin_orbit_coupling_eV": 3.74, "spin_orbit_coupling_included": true, "bare_ionisation_energy_eV": 9.52, "bare_electron_affinity_eV": 4.29}, "fit": "4 cells of CdF₂(111) on 1 of Cs₂TeBr₆(111), with [1-10] along [10-1], in 51.2 Å² and 99 atoms; the film is strained by +1.1% and +1.1% in the plane and −1.2% along its normal", "values": {"valence_offset_eV": -2.27, "conduction_offset_eV": 0.51, "work_of_separation_J_per_m2": 0.41, "shortest_distance_across_A": 3.05, "interface_dipole_eV": 1.01, "alignment": "straddling (type I), with the lower conduction edge in Cs₂TeBr₆ and the higher valence edge in Cs₂TeBr₆"}, "standard_errors": {}, "definitions": {"valence_offset_eV": "The film's valence edge less the substrate's.", "conduction_offset_eV": "The film's conduction edge less the substrate's.", "work_of_separation_J_per_m2": "The energy to part the interface into two relaxed slabs, with the film still strained.", "shortest_distance_across_A": "The shortest distance between an atom of the substrate and one of the film.", "interface_dipole_eV": "How far joining raises the film's levels against the substrate's, from where a common vacuum level puts them."}, "search": ["the learned potential PET-MAD, with D3's dispersion, relaxed 32 placings, and has a work of separation of 0.42 J/m² for this one", "Cs₂TeBr₆ ends, before relaxing and in one cell of its face, in CsBr₃, Te at 1.6 Å", "CdF₂ ends, before relaxing and in one cell of its face, in F, Cd at 0.8 Å, F at 1.6 Å"], "other_endings": [], "bonding": "shortest distance across 3.05 Å (Cd–Br, the film's atom first); contacts within 1.17 times their covalent radii and 0.7 Å of both atoms' shortest: Cd–Br 5.9 per nm² at 3.05–3.07 Å, F–Cs 5.9 per nm² at 3.20–3.25 Å, Cd–Cs 2.0 per nm² at 3.40 Å", "structure": {"cell_A": [[7.692, 0.0, 0.0], [-3.846, 6.661, 0.0], [0.0, 0.0, 48.0]], "symbols": "Cs Br Br Br Te Br Br Br Cs Cs Br Br Br Te Br Br Br Cs Cs Br Br Br Te Br Br Br Cs F Cd F F Cd F F Cd F F Cd F F Cd F F Cd F F Cd F F Cd F F Cd F F Cd F F Cd F F Cd F F Cd F F Cd F F Cd F F Cd F F Cd F F Cd F F Cd F F Cd F F Cd F F Cd F F Cd F F Cd F", "substrate_atoms": 27, "positions_from_the_learned_potential_A": [[0.01, 0.0, 6.67], [1.91, 3.34, 6.53], [-0.0, 6.65, 6.52], [-1.91, 3.34, 6.53], [3.85, 2.22, 8.05], [5.75, 1.12, 9.66], [3.85, 4.42, 9.66], [1.94, 1.12, 9.66], [0.0, 4.44, 9.7], [3.85, 2.22, 12.84], [-1.92, 5.55, 12.84], [0.0, 2.22, 12.84], [1.92, 5.55, 12.84], [-0.0, 4.44, 14.41], [1.92, 3.33, 15.97], [0.0, 6.66, 15.97], [-1.92, 3.33, 15.97], [0.0, 0.0, 15.98], [-0.0, 4.48, 19.15], [5.78, 1.15, 19.14], [3.83, 4.52, 19.15], [1.89, 1.15, 19.14], [-0.01, 0.06, 20.77], [-1.9, 5.59, 22.24], [-0.02, 2.33, 22.23], [1.87, 5.59, 22.24], [3.84, 2.28, 22.21], [-1.96, 5.65, 41.48], [1.89, 3.43, 40.73], [3.81, 4.54, 39.96], [1.89, 3.43, 38.41], [3.81, 4.54, 37.67], [-1.96, 5.65, 36.91], [3.81, 4.54, 35.37], [-1.96, 5.65, 34.61], [1.89, 3.43, 33.86], [-1.96, 5.65, 32.31], [1.89, 3.43, 31.55], [3.81, 4.54, 30.79], [1.87, 3.43, 29.24], [3.81, 4.55, 28.51], [-1.94, 5.63, 27.7], [3.81, 4.54, 26.22], [1.9, 5.65, 25.4], [1.98, 3.36, 24.63], [1.89, 5.65, 41.48], [-1.96, 3.43, 40.73], [-0.04, 4.54, 39.96], [-1.96, 3.43, 38.41], [-0.04, 4.54, 37.67], [1.89, 5.65, 36.91], [-0.04, 4.54, 35.37], [1.89, 5.65, 34.61], [-1.96, 3.43, 33.86], [1.89, 5.65, 32.31], [-1.96, 3.43, 31.55], [-0.04, 4.54, 30.79], [-1.95, 3.43, 29.24], [-0.04, 4.54, 28.48], [1.86, 5.63, 27.7], [-0.04, 4.54, 26.06], [-1.97, 5.65, 25.4], [5.64, 3.36, 24.62], [-0.04, 2.32, 41.48], [3.81, 0.1, 40.73], [5.73, 1.21, 39.96], [3.81, 0.1, 38.41], [5.73, 1.21, 37.67], [-0.04, 2.32, 36.91], [5.73, 1.21, 35.37], [-0.04, 2.32, 34.61], [3.81, 0.1, 33.86], [-0.04, 2.32, 32.31], [3.81, 0.1, 31.55], [5.73, 1.21, 30.79], [3.81, 0.08, 29.24], [5.75, 1.2, 28.51], [-0.03, 2.34, 27.71], [5.74, 1.2, 26.22], [3.81, 2.31, 25.6], [3.82, 0.21, 24.63], [3.81, 2.32, 41.48], [-0.03, 0.1, 40.73], [1.89, 1.21, 39.96], [-0.03, 0.1, 38.41], [1.89, 1.21, 37.67], [3.81, 2.32, 36.91], [1.89, 1.21, 35.37], [3.81, 2.32, 34.61], [-0.04, 0.1, 33.86], [3.81, 2.32, 32.31], [-0.04, 0.1, 31.55], [1.89, 1.21, 30.79], [-0.03, 0.09, 29.23], [1.88, 1.2, 28.51], [3.81, 2.31, 27.83], [1.88, 1.2, 26.22], [-0.04, 2.31, 25.4], [-0.03, 0.1, 24.71]], "relaxed_positions_A": [[0.01, 0.0, 6.67], [1.91, 3.34, 6.53], [-0.0, 6.65, 6.52], [-1.91, 3.34, 6.53], [3.85, 2.22, 8.05], [5.75, 1.12, 9.66], [3.85, 4.42, 9.66], [1.94, 1.12, 9.66], [0.0, 4.44, 9.7], [3.85, 2.22, 12.84], [-1.92, 5.55, 12.84], [0.0, 2.22, 12.84], [1.92, 5.55, 12.84], [0.0, 4.44, 14.41], [1.92, 3.33, 15.97], [0.0, 6.66, 15.97], [-1.92, 3.33, 15.97], [0.0, 0.0, 15.98], [-0.01, 4.48, 19.11], [5.78, 1.14, 19.15], [3.83, 4.52, 19.16], [1.89, 1.14, 19.16], [-0.02, 0.05, 20.77], [-1.9, 5.59, 22.27], [-0.02, 2.33, 22.26], [1.86, 5.58, 22.27], [3.83, 2.27, 22.17], [-1.95, 5.64, 41.43], [1.89, 3.42, 40.68], [3.81, 4.53, 39.91], [1.89, 3.42, 38.36], [3.82, 4.53, 37.62], [-1.95, 5.64, 36.85], [3.81, 4.53, 35.32], [-1.96, 5.64, 34.56], [1.89, 3.42, 33.8], [-1.96, 5.64, 32.26], [1.89, 3.42, 31.5], [3.81, 4.53, 30.74], [1.88, 3.43, 29.2], [3.81, 4.54, 28.45], [-1.93, 5.62, 27.66], [3.82, 4.53, 26.18], [1.9, 5.64, 25.33], [2.0, 3.35, 24.63], [1.89, 5.64, 41.43], [-1.95, 3.42, 40.68], [-0.03, 4.53, 39.91], [-1.95, 3.42, 38.36], [-0.03, 4.53, 37.62], [1.89, 5.64, 36.85], [-0.03, 4.53, 35.32], [1.89, 5.64, 34.56], [-1.96, 3.42, 33.8], [1.89, 5.64, 32.26], [-1.96, 3.42, 31.5], [-0.03, 4.53, 30.74], [-1.94, 3.42, 29.2], [-0.03, 4.53, 28.41], [1.87, 5.62, 27.66], [-0.03, 4.53, 26.01], [-1.96, 5.64, 25.33], [5.63, 3.34, 24.62], [-0.03, 2.31, 41.43], [3.82, 0.09, 40.68], [5.74, 1.2, 39.91], [3.82, 0.09, 38.36], [5.74, 1.2, 37.62], [-0.03, 2.31, 36.85], [5.74, 1.2, 35.32], [-0.03, 2.31, 34.56], [3.81, 0.09, 33.8], [-0.03, 2.31, 32.26], [3.81, 0.09, 31.5], [5.74, 1.2, 30.74], [3.82, 0.07, 29.2], [5.75, 1.19, 28.45], [-0.03, 2.34, 27.66], [5.74, 1.19, 26.19], [3.82, 2.31, 25.57], [3.82, 0.21, 24.62], [3.81, 2.31, 41.43], [-0.03, 0.09, 40.68], [1.89, 1.2, 39.91], [-0.03, 0.09, 38.36], [1.89, 1.2, 37.62], [3.81, 2.31, 36.85], [1.89, 1.2, 35.32], [3.81, 2.31, 34.56], [-0.03, 0.09, 33.8], [3.81, 2.31, 32.26], [-0.03, 0.09, 31.5], [1.89, 1.2, 30.74], [-0.03, 0.09, 29.19], [1.88, 1.19, 28.45], [3.81, 2.31, 27.8], [1.89, 1.19, 26.19], [-0.03, 2.29, 25.33], [-0.03, 0.08, 24.71]], "largest_force_eV_per_A": 0.051}, "run_times": ["structure search with the learned potential PET-MAD and D3 (99 atoms): 372 s on 16 vCPUs (AMD EPYC).", "r²SCAN+rVV10 potentials and edges of a bulk crystal in our DFT code, 2 runs (3 to 9 atoms): 5 to 8 s each on 16 vCPUs (AMD EPYC).", "HSE06 band edges of a bulk crystal in our DFT code, 2 runs (3 to 9 atoms): 5 to 14 s each on 16 vCPUs (AMD EPYC).", "r²SCAN+rVV10 relaxation of a slab in our DFT code, 3 runs (27 to 99 atoms): 40 to 825 s each on 16 vCPUs (Intel Xeon).", "r²SCAN+rVV10 single point of a slab in our DFT code, 3 runs (27 to 99 atoms): 35 to 230 s each on 16 vCPUs (Intel Xeon)."]}